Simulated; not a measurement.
{"material": "P2₁/m MoTe₂(001) on P4₁2₁2 TeO₂(101)", "family": "metals on semiconductors and insulators", "design": {"substrate": "TeO2", "film": "MoTe2 P2_1/m", "fit": 1}, "method": "One abrupt interface between two stoichiometric slabs in vacuum, at 0 K, with the film strained to the substrate. Indices are on the axes of each space group's standard setting. Each crystal was relaxed beforehand in r²SCAN+rVV10 in VASP. The learned potential PET-MAD ranked its faces and endings, and with D3 chose the arrangement, and but for magnetic metals and some other magnets set the film's thinning and inner displacements and each slab's far face, which DFT holds as they are. r²SCAN+rVV10 in our DFT code (PAW, 480 eV, dipole correction) relaxed up to 6 Å on each side of the interface, and the same atoms of each slab alone, for up to three pairs of endings. The values are those of the pair with the highest work of separation less the cost of its two cuts, which is the potential's less what the bare slabs gain in DFT. Band edges are those of the unstrained bulk crystals in HSE06, plus any spin–orbit shift from r²SCAN in VASP, lined up by the atoms' potentials in each slab's middle, and followed to the interface along any field there.", "check_against_measurements": {"summary": "The barriers were compared with published measurements on 249 pairs, whatever face was measured and with a pair's two barriers related by its measured gap, and were 0.45 eV off for electrons and 0.53 for holes (root mean square), with the largest misses on wide gaps. Their differences between two substrates under one metal beat predicting none, though for electrons only narrowly without the gaps of over 5 eV, but those between two metals on one substrate didn't: they were 0.44 eV off against 0.38, though 70% of those measured at 0.2 eV or more had the right sign. The works were compared with those of 62 pairs, mostly from liquid drops on ceramics or glass and then raised by 28% (the median by which the solid metals' calculated surface energies exceed their liquids' measured surface tensions), and were 0.76 J/m² too high on average, most of all on nitrides, SiC and diamond, and their differences were worse than predicting none (1.04 against 0.54 J/m²). The dipole is unchecked. Where two metals' barriers were calculated to differ by 0.65 eV or more, the measured difference was typically a third of that, so a ranking of metals is the calculation's, and may not hold in real contacts. The 25 electron barriers that were calculated at 0.6 eV or less, with 1.5 eV or more for holes, were 0.5 eV too low on average. About a fifth of the library was added after this comparison: most of its magnets, ordered alloys and semimetals, every crystal of over 24 atoms, and those with Pr, Nd or a noble gas. Eleven electron barriers with those metals, seven of them Cr's, were then 0.77 eV off, or 0.43 without Cr on BN, which was 2.2 eV too low. Three more were stopped unfinished.", "properties": {"electron barrier": {"bar": "missed, with an error in a change of substrate of 0.63 eV, against a bar of 0.40 and 1.31 for predicting no change", "least_change_taken_as_resolved": "0.65 eV"}, "hole barrier": {"bar": "missed, with an error in a change of substrate of 0.80 eV, against a bar of 0.40 and 1.71 for predicting no change", "least_change_taken_as_resolved": "0.8 eV"}}, "failed": {"a barrier's change between two metals on one substrate": "an error of 0.44 eV, against a bar of 0.40 and 0.38 for predicting no change", "work of separation": "an error in a change of 1.04 J/m², against a bar of 0.45 and 0.54 for predicting no change"}}, "known_limit": "Against measurements of liquid metals on crystals with a gap, this method's works of separation did worse than predicting no change. They are those of ideal, clean faces, and can be many times the measured ones, above all on diamond, SiC and nitrides.", "warnings": ["Nothing tests how far the two crystals would react in time, or whether this interface could be grown. Other faces, endings or oxygen contents can give very different values."], "caution": "Some of these results are doubtful; see the notes after them.", "substrate": {"formula": "TeO2", "space_group": "P4_12_12", "lattice_lengths_A": [4.776, 4.776, 7.6], "face": "(101)", "cells_in_the_ending": 1, "outer_planes_before_relaxing": "TeO₂, TeO at 0.9 Å, O at 1.2 Å, TeO at 1.7 Å", "on_the_relaxed_bare_face": "each element's outermost atom lies at a depth of 0.0 Å for O and 0.1 Å for Te", "hse06_gap_eV": 4.13, "r2scan_rvv10_gap_without_spin_orbit_coupling_eV": 3.46, "spin_orbit_coupling_included": true, "bare_ionisation_energy_eV": 7.07, "bare_electron_affinity_eV": 2.94}, "film": {"formula": "MoTe2", "space_group": "P2_1/m", "lattice_lengths_A": [6.331, 3.497, 14.167], "face": "(001)", "cells_in_the_ending": 1, "outer_planes_before_relaxing": "Te, Te at 0.6 Å, Mo₂ at 2.1 Å", "on_the_relaxed_bare_face": "each element's outermost atom lies at a depth of 0.0 Å for Te and 2.0 Å for Mo", "note": "The lattice lengths are the unstrained crystal's, and the bare levels the strained film's.", "bare_work_function_eV": 4.58}, "fit": "6 cells of MoTe₂(001) on 3 of TeO₂(101), with [010] along [1-1-1], in 128.6 Å² and 252 atoms; the film is strained by −0.1% and −3.1% in the plane and +2.7% along its normal", "values": {"electron_barrier_eV": 1.73, "hole_barrier_eV": 2.4, "work_of_separation_J_per_m2": 0.25, "shortest_distance_across_A": 3.27, "interface_dipole_eV": -0.09}, "standard_errors": {"electron_barrier_eV": 0.01, "hole_barrier_eV": 0.01, "shortest_distance_across_A": 0.01}, "definitions": {"electron_barrier_eV": "The substrate's conduction edge less the Fermi level.", "hole_barrier_eV": "The Fermi level less the substrate's valence edge.", "work_of_separation_J_per_m2": "The energy to part the interface into two relaxed slabs, with the film still strained.", "shortest_distance_across_A": "The shortest distance between an atom of the substrate and one of the film.", "interface_dipole_eV": "How far joining raises the film's levels against the substrate's, from where a common vacuum level puts them.", "standard_errors": "Rough allowances for tied endings, a field in a slab, charge in r²SCAN's bands or a semimetal's gap on the k-mesh. They aren't statistical, and leave out the method's own error."}, "search": ["the learned potential PET-MAD, with D3's dispersion, relaxed 32 placings of 2 pairs of endings, and has a work of separation of 0.29 J/m² for this one", "TeO₂ ends, before relaxing and in one cell of its face, in TeO₂, TeO at 0.9 Å, O at 1.2 Å, TeO at 1.7 Å", "MoTe₂ ends, before relaxing and in one cell of its face, in Te, Te at 0.6 Å, Mo₂ at 2.1 Å"], "other_endings": ["in the same DFT with MoTe₂ ending in another arrangement of the same planes, which ranks 0.00 J/m² behind: electron barrier 1.75 eV, hole barrier 2.38 eV, dipole −0.09 eV and work of separation 0.25 J/m², with a bare work function of 4.60 eV for MoTe₂ and Te–O nearest across (its joined cell's furthest atom, of O, moved 0.52 Å)", "another pair of endings ties with the first, in this ranking or in the potential's alone, so its values could have come first"], "bonding": "shortest distance across 3.27 Å (Te–O, the film's atom first); contacts within 1.17 times their covalent radii and 0.7 Å of both atoms' shortest: none", "structure": {"cell_A": [[4.776, 8.976, 0.0], [-9.552, 8.976, 0.0], [0.0, 0.0, 46.08]], "symbols": "Te O O O Te O O Te O O O Te Te O O O Te O O Te O O O Te Te O O O Te O O Te O O O Te Te O O O Te O O Te O O O Te Te O O O Te O O Te O O O Te Te O O O Te O O Te O O O Te Te O O O Te O O Te O O O Te Te O O O Te O O Te O O O Te Te O O O Te O O Te O O O Te Te O O O Te O O Te O O O Te Te O O O Te O O Te O O O Te Te O O O Te O O Te O O O Te Te O O O Te O O Te O O O Te Te O O O Te O O Te O O O Te Te O O O Te O O Te O O O Te Te Te Mo Mo Te Te Te Te Mo Mo Te Te Te Te Mo Mo Te Te Te Te Mo Mo Te Te Te Te Mo Mo Te Te Te Te Mo Mo Te Te Te Te Mo Mo Te Te Te Te Mo Mo Te Te Te Te Mo Mo Te Te Te Te Mo Mo Te Te Te Te Mo Mo Te Te Te Te Mo Mo Te Te", "substrate_atoms": 180, "positions_from_the_learned_potential_A": [[-4.82, 7.47, 6.62], [-4.05, 14.39, 6.76], [-0.91, 9.21, 6.52], [-0.75, 11.95, 7.02], [-2.1, 10.67, 7.35], [-6.18, 6.71, 7.7], [-8.52, 8.15, 8.11], [-4.61, 13.37, 8.24], [-3.21, 12.1, 8.5], [-3.16, 14.55, 9.39], [-1.66, 10.03, 9.09], [-7.28, 7.32, 9.38], [-0.09, 10.37, 10.53], [-4.12, 16.72, 10.69], [-0.65, 12.16, 10.74], [-5.92, 5.8, 11.25], [-2.28, 13.27, 11.55], [-1.23, 9.48, 11.75], [-3.62, 10.84, 12.17], [-4.67, 16.03, 12.38], [-3.54, 14.54, 12.66], [-7.82, 8.14, 13.19], [-1.73, 12.67, 13.25], [-2.5, 9.93, 13.39], [-0.11, 12.93, 14.58], [-4.12, 10.19, 14.72], [-5.43, 5.74, 14.78], [-5.93, 8.32, 15.31], [-7.05, 6.83, 15.59], [-1.23, 12.02, 15.8], [-3.62, 13.38, 16.22], [-4.67, 9.59, 16.42], [-8.32, 8.11, 16.71], [-3.04, 10.68, 17.23], [-6.51, 6.23, 17.3], [-2.5, 12.47, 17.43], [-4.88, 6.49, 18.63], [-4.12, 12.73, 18.76], [-5.43, 8.29, 18.83], [-1.16, 10.86, 19.35], [-2.28, 9.37, 19.64], [-1.23, 14.57, 19.84], [-3.62, 15.92, 20.26], [-4.66, 12.14, 20.49], [-3.54, 10.63, 20.79], [-3.03, 13.23, 21.28], [-6.49, 8.7, 21.33], [-2.48, 15.03, 21.49], [-0.1, 9.13, 22.58], [-4.04, 15.33, 22.95], [-0.8, 10.86, 22.6], [-0.91, 13.33, 23.56], [-2.25, 12.01, 23.81], [-6.14, 8.29, 23.91], [-3.78, 9.63, 24.38], [-4.47, 14.72, 24.71], [-3.22, 13.35, 25.08], [-3.18, 16.09, 25.49], [-1.65, 11.0, 25.28], [-7.2, 8.93, 25.43], [-4.82, 16.44, 6.62], [0.72, 5.41, 6.76], [-5.68, 9.21, 6.52], [-5.52, 11.95, 7.02], [-6.88, 10.67, 7.35], [3.37, 6.71, 7.7], [1.03, 8.15, 8.11], [0.17, 4.39, 8.24], [1.56, 3.12, 8.5], [1.62, 5.57, 9.39], [-6.44, 10.03, 9.09], [2.27, 7.32, 9.38], [-4.87, 10.37, 10.53], [0.66, 7.74, 10.69], [-5.42, 12.16, 10.74], [-5.92, 14.77, 11.25], [-7.05, 13.27, 11.55], [-6.01, 9.48, 11.75], [-8.4, 10.84, 12.17], [0.11, 7.05, 12.38], [1.23, 5.57, 12.66], [1.73, 8.14, 13.19], [-6.51, 12.67, 13.25], [-7.27, 9.93, 13.39], [-4.88, 12.93, 14.58], [-8.9, 10.19, 14.72], [-5.43, 14.72, 14.78], [3.62, 8.32, 15.31], [2.5, 6.83, 15.59], [-6.01, 12.02, 15.8], [1.16, 4.4, 16.22], [0.11, 0.62, 16.42], [1.23, 8.11, 16.71], [-7.82, 10.68, 17.23], [3.04, 6.23, 17.3], [-7.27, 12.47, 17.43], [-4.88, 15.47, 18.63], [0.66, 3.76, 18.76], [4.12, 8.29, 18.83], [-5.93, 10.86, 19.35], [-7.05, 9.37, 19.64], [-6.01, 14.57, 19.84], [1.16, 6.94, 20.26], [0.11, 3.17, 20.49], [-8.32, 10.63, 20.78], [1.75, 4.25, 21.28], [3.06, 8.7, 21.33], [2.29, 6.05, 21.49], [-4.89, 9.11, 22.65], [0.69, 6.37, 22.88], [-5.51, 10.86, 22.69], [-5.65, 13.32, 23.57], [-7.01, 12.02, 23.81], [3.39, 8.29, 23.89], [-8.61, 9.65, 24.38], [0.25, 5.78, 24.63], [1.56, 4.46, 25.0], [1.42, 7.24, 25.41], [-6.48, 11.02, 25.31], [2.3, 9.0, 25.35], [-0.04, 7.47, 6.62], [-4.05, 5.41, 6.76], [3.87, 9.21, 6.52], [-0.75, 2.97, 7.02], [2.68, 10.67, 7.35], [-1.4, 6.71, 7.7], [-3.74, 8.15, 8.11], [-4.61, 4.39, 8.24], [-3.21, 3.12, 8.5], [-3.16, 5.57, 9.39], [3.11, 10.03, 9.09], [-2.5, 7.32, 9.38], [-0.09, 1.4, 10.53], [-4.12, 7.74, 10.69], [-0.65, 3.18, 10.74], [-1.15, 5.8, 11.25], [-2.28, 4.29, 11.55], [3.54, 9.48, 11.75], [1.16, 10.84, 12.17], [-4.67, 7.05, 12.38], [-3.54, 5.57, 12.66], [-3.04, 8.14, 13.19], [-1.73, 3.69, 13.25], [2.28, 9.93, 13.39], [-0.11, 3.95, 14.58], [0.66, 10.19, 14.72], [-0.66, 5.74, 14.78], [-1.16, 8.32, 15.31], [-2.28, 6.83, 15.59], [-1.23, 3.05, 15.8], [-3.62, 4.4, 16.22], [0.11, 9.59, 16.42], [-3.54, 8.11, 16.71], [1.73, 10.68, 17.23], [-1.73, 6.23, 17.3], [-2.5, 3.5, 17.43], [-0.11, 6.49, 18.63], [0.66, 12.73, 18.76], [-0.66, 8.29, 18.83], [-1.16, 1.88, 19.35], [2.5, 9.37, 19.64], [-1.23, 5.59, 19.84], [-3.62, 6.94, 20.26], [0.1, 12.15, 20.49], [1.23, 10.64, 20.79], [-3.04, 4.27, 21.27], [-1.73, 8.68, 21.32], [-2.47, 6.06, 21.48], [-0.11, 0.14, 22.65], [-4.06, 6.36, 22.93], [-0.74, 1.89, 22.64], [-0.92, 4.36, 23.49], [-2.27, 3.06, 23.74], [-1.32, 8.26, 23.85], [0.96, 9.77, 24.27], [-4.48, 5.75, 24.68], [-3.22, 4.38, 25.02], [-3.13, 7.09, 25.45], [-1.7, 2.06, 25.23], [-2.36, 8.89, 25.38], [0.62, 12.33, 39.56], [-2.97, 12.33, 39.0], [0.43, 10.51, 37.59], [-0.79, 13.09, 37.39], [-2.16, 2.29, 36.01], [-0.97, 11.27, 35.42], [2.31, 9.51, 32.5], [0.36, 12.47, 31.84], [-2.24, 2.32, 30.49], [-1.81, 11.72, 30.25], [0.37, 10.52, 28.86], [-1.62, 13.54, 28.27], [-8.14, 9.34, 39.56], [2.6, 9.34, 39.0], [-3.55, 16.49, 37.59], [0.01, 1.12, 37.39], [-6.14, 8.27, 36.01], [-4.95, 17.25, 35.42], [-6.4, 6.48, 32.45], [-8.37, 9.48, 31.91], [-6.21, 8.32, 30.5], [3.77, 8.73, 30.37], [-3.63, 16.54, 28.95], [-0.8, 1.54, 28.35], [-2.57, 6.34, 39.56], [-6.16, 6.35, 39.0], [-2.75, 4.52, 37.59], [-3.97, 7.1, 37.39], [-0.57, 5.28, 36.01], [-4.16, 5.29, 35.42], [-0.86, 3.51, 32.47], [-2.82, 6.49, 31.85], [-0.65, 5.32, 30.5], [-5.0, 5.72, 30.26], [-2.82, 4.55, 28.87], [-4.84, 7.56, 28.3], [-6.55, 12.33, 39.56], [-0.59, 3.36, 39.0], [-6.73, 10.51, 37.59], [1.6, 4.11, 37.39], [-4.55, 11.26, 36.01], [-8.14, 11.27, 35.42], [-4.79, 9.48, 32.46], [-6.79, 12.45, 31.9], [-4.63, 11.3, 30.49], [0.57, 2.74, 30.32], [-6.82, 10.56, 28.93], [0.77, 4.55, 28.34], [-0.98, 9.34, 39.56], [-4.57, 9.34, 39.0], [-1.16, 7.52, 37.59], [-2.38, 10.09, 37.39], [1.02, 8.27, 36.01], [-2.57, 8.28, 35.42], [0.73, 6.5, 32.49], [-1.24, 9.49, 31.85], [0.95, 8.31, 30.51], [-3.41, 8.73, 30.26], [-1.22, 7.55, 28.9], [-3.26, 10.58, 28.29], [-4.96, 15.32, 39.56], [1.0, 6.35, 39.0], [-5.14, 13.5, 37.59], [3.19, 7.1, 37.39], [-2.96, 14.26, 36.01], [-6.55, 14.26, 35.42], [-3.21, 12.47, 32.45], [-5.18, 15.44, 31.9], [-3.02, 14.28, 30.47], [2.16, 5.7, 30.35], [-5.23, 13.53, 28.89], [2.41, 7.5, 28.42]], "relaxed_positions_A": [[-4.82, 7.47, 6.62], [-4.05, 14.39, 6.76], [-0.91, 9.21, 6.52], [-0.75, 11.95, 7.02], [-2.1, 10.67, 7.35], [-6.18, 6.71, 7.7], [-8.52, 8.15, 8.11], [-4.61, 13.37, 8.24], [-3.21, 12.1, 8.5], [-3.16, 14.55, 9.39], [-1.66, 10.03, 9.09], [-7.28, 7.32, 9.38], [-0.09, 10.37, 10.53], [-4.12, 16.72, 10.69], [-0.65, 12.16, 10.74], [-5.92, 5.8, 11.25], [-2.28, 13.27, 11.55], [-1.23, 9.48, 11.75], [-3.62, 10.84, 12.17], [-4.67, 16.03, 12.38], [-3.54, 14.54, 12.66], [-7.82, 8.14, 13.19], [-1.73, 12.67, 13.25], [-2.5, 9.93, 13.39], [-0.11, 12.93, 14.58], [-4.12, 10.19, 14.72], [-5.43, 5.74, 14.78], [-5.93, 8.32, 15.31], [-7.05, 6.83, 15.59], [-1.23, 12.02, 15.8], [-3.62, 13.38, 16.22], [-4.67, 9.59, 16.42], [-8.32, 8.11, 16.71], [-3.04, 10.68, 17.23], [-6.51, 6.23, 17.3], [-2.5, 12.47, 17.43], [-4.88, 6.49, 18.63], [-4.12, 12.73, 18.76], [-5.43, 8.29, 18.83], [-1.16, 10.86, 19.35], [-2.28, 9.37, 19.64], [-1.23, 14.57, 19.84], [-3.62, 15.92, 20.26], [-4.66, 12.14, 20.48], [-3.54, 10.63, 20.77], [-3.04, 13.24, 21.28], [-6.5, 8.7, 21.33], [-2.49, 15.02, 21.48], [-0.11, 9.12, 22.56], [-4.06, 15.33, 22.92], [-0.8, 10.84, 22.59], [-0.89, 13.31, 23.54], [-2.24, 12.01, 23.8], [-6.1, 8.28, 23.92], [-3.76, 9.62, 24.32], [-4.48, 14.71, 24.67], [-3.19, 13.39, 25.03], [-3.2, 16.1, 25.43], [-1.65, 11.0, 25.26], [-7.21, 8.91, 25.39], [-4.82, 16.44, 6.62], [0.72, 5.41, 6.76], [-5.68, 9.21, 6.52], [-5.52, 11.95, 7.02], [-6.88, 10.67, 7.35], [3.37, 6.71, 7.7], [1.03, 8.15, 8.11], [0.17, 4.39, 8.24], [1.56, 3.12, 8.5], [1.62, 5.57, 9.39], [-6.44, 10.03, 9.09], [2.27, 7.32, 9.38], [-4.87, 10.37, 10.53], [0.66, 7.74, 10.69], [-5.42, 12.16, 10.74], [-5.92, 14.77, 11.25], [-7.05, 13.27, 11.55], [-6.01, 9.48, 11.75], [-8.4, 10.84, 12.17], [0.11, 7.05, 12.38], [1.23, 5.57, 12.66], [1.73, 8.14, 13.19], [-6.51, 12.67, 13.25], [-7.27, 9.93, 13.39], [-4.88, 12.93, 14.58], [-8.9, 10.19, 14.72], [-5.43, 14.72, 14.78], [3.62, 8.32, 15.31], [2.5, 6.83, 15.59], [-6.01, 12.02, 15.8], [1.16, 4.4, 16.22], [0.11, 0.62, 16.42], [1.23, 8.11, 16.71], [-7.82, 10.68, 17.23], [3.04, 6.23, 17.3], [-7.27, 12.47, 17.43], [-4.88, 15.47, 18.63], [0.66, 3.76, 18.76], [4.12, 8.29, 18.83], [-5.93, 10.86, 19.35], [-7.05, 9.37, 19.64], [-6.01, 14.57, 19.84], [1.16, 6.94, 20.26], [0.11, 3.16, 20.49], [-8.32, 10.63, 20.77], [1.75, 4.25, 21.28], [3.05, 8.7, 21.32], [2.29, 6.05, 21.48], [-4.89, 9.1, 22.63], [0.68, 6.36, 22.85], [-5.51, 10.84, 22.67], [-5.64, 13.29, 23.55], [-7.0, 12.01, 23.79], [3.44, 8.28, 23.89], [-8.58, 9.64, 24.33], [0.25, 5.76, 24.6], [1.59, 4.48, 24.95], [1.42, 7.24, 25.36], [-6.48, 11.02, 25.29], [2.3, 8.97, 25.31], [-0.04, 7.47, 6.62], [-4.05, 5.41, 6.76], [3.87, 9.21, 6.52], [-0.75, 2.97, 7.02], [2.68, 10.67, 7.35], [-1.4, 6.71, 7.7], [-3.74, 8.15, 8.11], [-4.61, 4.39, 8.24], [-3.21, 3.12, 8.5], [-3.16, 5.57, 9.39], [3.11, 10.03, 9.09], [-2.5, 7.32, 9.38], [-0.09, 1.4, 10.53], [-4.12, 7.74, 10.69], [-0.65, 3.18, 10.74], [-1.15, 5.8, 11.25], [-2.28, 4.29, 11.55], [3.54, 9.48, 11.75], [1.16, 10.84, 12.17], [-4.67, 7.05, 12.38], [-3.54, 5.57, 12.66], [-3.04, 8.14, 13.19], [-1.73, 3.69, 13.25], [2.28, 9.93, 13.39], [-0.11, 3.95, 14.58], [0.66, 10.19, 14.72], [-0.66, 5.74, 14.78], [-1.16, 8.32, 15.31], [-2.28, 6.83, 15.59], [-1.23, 3.05, 15.8], [-3.62, 4.4, 16.22], [0.11, 9.59, 16.42], [-3.54, 8.11, 16.71], [1.73, 10.68, 17.23], [-1.73, 6.23, 17.3], [-2.5, 3.5, 17.43], [-0.11, 6.49, 18.63], [0.66, 12.73, 18.76], [-0.66, 8.29, 18.83], [-1.16, 1.88, 19.35], [2.5, 9.37, 19.64], [-1.23, 5.59, 19.84], [-3.62, 6.94, 20.26], [0.1, 12.15, 20.48], [1.23, 10.64, 20.77], [-3.04, 4.27, 21.27], [-1.74, 8.68, 21.31], [-2.48, 6.05, 21.47], [-0.11, 0.13, 22.62], [-4.08, 6.36, 22.9], [-0.75, 1.87, 22.63], [-0.89, 4.34, 23.47], [-2.25, 3.05, 23.73], [-1.29, 8.25, 23.85], [0.98, 9.74, 24.22], [-4.48, 5.73, 24.64], [-3.2, 4.4, 24.97], [-3.15, 7.1, 25.41], [-1.7, 2.05, 25.22], [-2.36, 8.86, 25.34], [0.95, 12.14, 39.76], [-2.64, 12.15, 39.19], [0.77, 10.32, 37.79], [-0.45, 12.9, 37.58], [-1.83, 2.1, 36.21], [-0.64, 11.08, 35.61], [2.29, 9.52, 32.54], [0.37, 12.46, 31.9], [-2.25, 2.32, 30.53], [-1.81, 11.72, 30.32], [0.36, 10.54, 28.91], [-1.61, 13.53, 28.34], [-7.8, 9.15, 39.76], [2.93, 9.15, 39.19], [-3.21, 16.3, 37.79], [0.35, 0.93, 37.58], [-5.81, 8.08, 36.21], [-4.62, 17.07, 35.61], [-6.42, 6.49, 32.51], [-8.37, 9.48, 31.97], [-6.22, 8.32, 30.55], [3.77, 8.73, 30.42], [-3.65, 16.56, 28.99], [-0.77, 1.53, 28.41], [-2.23, 6.16, 39.76], [-5.82, 6.16, 39.19], [-2.42, 4.34, 37.79], [-3.63, 6.92, 37.58], [-0.23, 5.09, 36.21], [-3.82, 5.1, 35.61], [-0.89, 3.52, 32.53], [-2.82, 6.48, 31.9], [-0.66, 5.32, 30.54], [-5.0, 5.73, 30.33], [-2.83, 4.57, 28.92], [-4.83, 7.56, 28.37], [-6.21, 12.14, 39.76], [-0.25, 3.17, 39.19], [-6.4, 10.32, 37.79], [1.94, 3.92, 37.58], [-4.21, 11.08, 36.21], [-7.8, 11.08, 35.61], [-4.82, 9.48, 32.52], [-6.79, 12.45, 31.97], [-4.64, 11.3, 30.55], [0.57, 2.74, 30.39], [-6.84, 10.56, 28.98], [0.79, 4.53, 28.4], [-0.64, 9.15, 39.76], [-4.23, 9.15, 39.19], [-0.83, 7.33, 37.79], [-2.04, 9.91, 37.58], [1.36, 8.08, 36.21], [-2.23, 8.09, 35.61], [0.7, 6.51, 32.54], [-1.22, 9.48, 31.9], [0.94, 8.31, 30.55], [-3.41, 8.73, 30.33], [-1.24, 7.56, 28.94], [-3.25, 10.56, 28.37], [-4.62, 15.13, 39.76], [1.34, 6.16, 39.19], [-4.81, 13.31, 37.79], [3.53, 6.92, 37.58], [-2.62, 14.07, 36.21], [-6.21, 14.07, 35.61], [-3.23, 12.48, 32.5], [-5.18, 15.44, 31.96], [-3.04, 14.29, 30.52], [2.16, 5.7, 30.41], [-5.24, 13.54, 28.95], [2.44, 7.49, 28.46]], "largest_force_eV_per_A": 0.054}, "notes_on_the_results": {"warnings": ["MoTe₂ has few states at its Fermi level, which its faces, strain or doping can therefore move, and it's calculated without spin–orbit coupling."]}, "run_times": ["structure search with the learned potential PET-MAD and D3 (252 atoms): 708 s on 16 vCPUs (Intel Xeon).", "r²SCAN+rVV10 potentials and edges of a bulk crystal in our DFT code (12 atoms): 5 s on 16 vCPUs (AMD EPYC).", "HSE06 band edges of a bulk crystal in our DFT code (12 atoms): 10 s on 16 vCPUs (AMD EPYC).", "r²SCAN+rVV10 relaxation of a slab in our DFT code, 5 runs (72 to 252 atoms): 119 to 794 s each on 16 vCPUs (AMD EPYC, Intel Xeon).", "r²SCAN+rVV10 single point of a slab in our DFT code, 2 runs (252 atoms): 360 to 562 s each on 60 vCPUs (AMD EPYC, Intel Xeon).", "r²SCAN+rVV10 single point of a slab in our DFT code, 3 runs (72 to 180 atoms): 159 to 471 s each on 16 vCPUs (Intel Xeon)."]}